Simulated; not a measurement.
{"property": "nucleation of a metal on a surface: a small cluster, flat against heaped", "metal": "Au", "atoms": 3, "substrate": "bare α-Al₂O₃(0001)", "series": ["Au clusters on bare α-Al₂O₃(0001), by the number of atoms", "Clusters of 3 atoms on bare α-Al₂O₃(0001), by the metal", "Clusters of 3 Au atoms, by the substrate"], "slab": "The slab was cut from the bulk crystal, with 4 Al–O₃–Al layers, of which the lowest is held. Its back is bare and relaxed. Its cell has 140 atoms.", "method": "Plane-wave PAW DFT, with a dipole correction, a 2×2 k-mesh and 0.03 eV of Gaussian smearing, from which the energies are extrapolated to none. r²SCAN+rVV10 (cutoff 570 eV) chose the structures. PBEsol (510 eV) and rev-vdW-DF2 (510 eV) relaxed those again wherever they give a value, with no wider search. All are on r²SCAN+rVV10's lattice. In the DFT code each final energy had a search for lower electronic states with collinear spins, which doesn't try every magnetic order. There is no spin–orbit, zero-point or thermal term, and no vibrations were calculated. The free atom is in each method's lowest state, which needn't be the real atom's.", "search": "The learned potentials PET-MAD-S v1.6.0 and PET-OMat-S v1.0.0 (with D3) and a third one relaxed 370 random, grown and altered starts, and any that split or came within 4.3 Å of its periodic image was dropped. r²SCAN+rVV10 at 450 eV on a 1×1 k-mesh shifted off Γ began to relax 18 of their low structures, and went on with 8, of which 3 had the full settings. A potential also chose some of the relaxations' steps, but every structure here ends on DFT's own forces (at most 0.06 eV/Å, or 0.08 in the other relaxed methods).", "definitions": "A cluster is heaped if an atom sits on top of others, or stands over 1.2 Å above one and clearly further from the slab, so an upright one counts. Any other is called flat, and can be tilted, puckered or even three-dimensional. Either may be a saddle. One under which a bond of the slab has parted counts apart, as reacted. Reactions, alloying and defects weren't searched for. But for their difference, the energies are of the lower of flat and heaped, and a positive binding is a gain.", "known_errors": "This method missed our own marks against measurements. In r²SCAN+rVV10, dimers' binding on metals had a median error of 47% (0.09 eV; always guessing the measured median gives 34%), too strong in 6 of 14, with the right sign in 10 of 11 changes over 0.1 eV. Lone atoms' binding, nearly all on metals, had a median error of 26% (0.53 eV; always guessing the measured median gives 15%), too strong in 21 of 26, with the right sign in 48 of 62 changes over 0.1 eV. Whether the flat cluster of six is the lower gave the observed wetting in 50 of 59 pairs, and wrongly said 'wets' in 9 and 'does not wet' in 0, while guessing that metals alone are wetted gets 50. No nitride, silica or passivated face was among these. A search of twice the effort from another seed, on 25 random pairs of this sort, ended over 0.1 eV lower for 8 of 129 structures and as much higher for 1 (by at most 1.2 eV, or 11% of that one's binding against free atoms). It found 6 forms that the first hadn't, and missed 3. With a denser mesh (and a metal one layer thicker) or a wider sheet, the binding per atom of 12 clusters of four against free atoms moved by at most 0.09 eV (2%). Heaped less flat moved by at most 0.11 eV (10% of its mean size), but for one case whose new search missed the lowest heap, by 2.0 eV.", "note": "Its flat form's atoms differ in height by 1.2 Å, so that form isn't a level layer.", "energies_eV": {"heaped less flat, for the whole cluster (positive if flat is lower)": {"r²SCAN+rVV10": 0.34, "PBEsol": 0.29, "rev-vdW-DF2": 0.36}, "binding per atom, against lone adatoms": {"r²SCAN+rVV10": 1.14, "PBEsol": 1.27, "rev-vdW-DF2": 1.11}, "binding of the last atom, against a lone adatom": {"r²SCAN+rVV10": 1.27, "PBEsol": 1.36, "rev-vdW-DF2": 1.21}, "energy per atom over the bulk metal": {"r²SCAN+rVV10": 1.46, "PBEsol": 1.45, "rev-vdW-DF2": 1.25}, "binding per atom, against free atoms": {"r²SCAN+rVV10": 2.36, "PBEsol": 2.28, "rev-vdW-DF2": 2.12}}, "agreement_on_the_sign": {"heaped less flat, for the whole cluster (positive if flat is lower)": "all 3 methods agree", "binding per atom, against lone adatoms": "all 3 methods agree"}, "structures_in_r²SCAN+rVV10": {"surface_cell_ang": [[12.58, 0.0], [-6.29, 10.89]], "flat": {"shape": "planar", "raised_atoms": 0, "distances_between_neighbours_ang": [2.56, 2.58], "each_atom's_nearest_in_the_slab_ang": ["O 2.24, O 2.26, O 2.56", "Al 2.50", "Al 2.52"], "heights_over_the_clean_slab's_highest_atom_but_H_ang": [1.61, 2.84, 2.8], "largest_move_of_a_slab_atom_but_H_ang": 0.6, "bader_charge_e": -0.31, "atoms'_Hirshfeld_moments_muB": [0.3, 0.2, 0.2], "moment_of_the_cell_muB": 1.0, "highest_filled_and_lowest_empty_level_on_the_mesh_from_the_vacuum_eV": [-5.39, -4.64], "binding_within_the_cluster_lifted_off_and_frozen_eV": 3.85, "binding_of_that_frozen_cluster_to_the_slab_eV": 3.24, "distance_to_its_periodic_image_ang": 8.9, "atoms_from_its_middle_ang": ["Au 0.78 0.25 -0.81", "Au -0.94 1.69 0.42", "Au 0.16 -1.95 0.39"], "nearest_slab_atoms_ang": ["O 2.01 -0.42 -2.56", "O 0.36 1.57 -2.59", "Al -1.21 2.17 -2.02", "Al -0.27 -2.50 -2.03", "O -0.52 -0.91 -2.68", "Al 0.58 0.05 -3.83", "O 1.26 -3.09 -2.58"]}, "heaped": {"shape": "planar", "raised_atoms": 1, "distances_between_neighbours_ang": [2.53, 2.69, 2.7], "each_atom's_nearest_in_the_slab_ang": ["O 2.11", "Al 2.48", "O 4.64"], "heights_over_the_clean_slab's_highest_atom_but_H_ang": [1.9, 2.89, 4.39], "largest_move_of_a_slab_atom_but_H_ang": 0.63, "bader_charge_e": -0.16, "atoms'_Hirshfeld_moments_muB": [0.1, 0.4, 0.3], "moment_of_the_cell_muB": 1.0, "highest_filled_and_lowest_empty_level_on_the_mesh_from_the_vacuum_eV": [-5.26, -4.36], "binding_within_the_cluster_lifted_off_and_frozen_eV": 3.98, "binding_of_that_frozen_cluster_to_the_slab_eV": 2.77, "distance_to_its_periodic_image_ang": 10.2, "atoms_from_its_middle_ang": ["Au 0.16 -0.93 -1.16", "Au -0.54 1.48 -0.17", "Au 0.38 -0.55 1.33"], "nearest_slab_atoms_ang": ["O -0.01 -1.41 -3.21", "Al -0.64 1.65 -2.65", "O 0.88 1.06 -3.25", "O 2.55 -0.97 -3.20", "O -1.90 0.61 -3.23", "Al 0.26 -3.09 -3.69", "Al -1.55 -0.91 -4.06"]}}, "lone_adatom": {"binding_against_the_free_atom_eV": {"r²SCAN+rVV10": 1.23, "PBEsol": 1.01, "rev-vdW-DF2": 1.02}, "in_r²SCAN+rVV10": {"each_atom's_nearest_in_the_slab_ang": ["O 2.29, Al 2.46"], "heights_over_the_clean_slab's_highest_atom_but_H_ang": [2.09], "largest_move_of_a_slab_atom_but_H_ang": 0.3, "bader_charge_e": -0.19, "atoms'_Hirshfeld_moments_muB": [0.7], "moment_of_the_cell_muB": 1.0, "highest_filled_and_lowest_empty_level_on_the_mesh_from_the_vacuum_eV": [-5.76, -4.33]}}, "free_atom's_unpaired_electrons": {"r²SCAN+rVV10": 1.0, "PBEsol": 1.0, "rev-vdW-DF2": 1.0, "HSE06+D3(BJ)": 1.0}, "bulk_metal_cohesive_energy_eV": {"r²SCAN+rVV10": 3.82, "PBEsol": 3.73, "rev-vdW-DF2": 3.37}, "clean_slab_in_r²SCAN+rVV10": {"band_edges_from_the_vacuum_on_a_3x3_mesh_through_Gamma_eV": [-6.64, -1.28]}, "other_runs": "Those of the lone adatom, the clean slab and the other references are in this pair's record of two atoms, and each smaller cluster's in its own.", "run_times": ["relaxations with a learned potential, and not DFT, 4 runs (143 atoms): 1 to 17 s each on one shared H100.", "search for a cluster's structures on the learned potential PET-MAD-S v1.6.0 (143 atoms): 737 s on 8 vCPUs (AMD EPYC).", "search for a cluster's structures on the learned potential PET-OMat-S v1.0.0 (143 atoms): 654 s on 8 vCPUs (Intel Xeon).", "r²SCAN+rVV10 points of a first look at a cluster, in the DFT code, 10 runs (143 atoms): 86 to 195 s each on 8 vCPUs (AMD EPYC, AMD EPYC 9755, Intel Xeon).", "r²SCAN+rVV10 points of a first look at a cluster (first steps chosen on PET-MAD-S v1.6.0, corrected to them), in the DFT code, 6 runs (143 atoms): 116 to 365 s each on 8 vCPUs (AMD EPYC, Intel Xeon).", "r²SCAN+rVV10 points of a first look at a cluster (first steps chosen on PET-OMat-S v1.0.0, corrected to them), in the DFT code, 2 runs (143 atoms): 332 to 333 s each on 8 vCPUs (Intel Xeon).", "r²SCAN+rVV10 points that relax a cluster, in the DFT code, 2 runs (143 atoms): 79 to 99 s each on 8 vCPUs (AMD EPYC).", "r²SCAN+rVV10 points that relax a cluster (first steps chosen on PET-MAD-S v1.6.0, corrected to them), in the DFT code, 5 runs (143 atoms): 99 to 301 s each on 8 vCPUs (AMD EPYC, Intel Xeon).", "r²SCAN+rVV10 points that relax a cluster (first steps chosen on PET-OMat-S v1.0.0, corrected to them), in the DFT code (143 atoms): 493 s on 8 vCPUs (Intel Xeon).", "r²SCAN+rVV10 points that relax a cluster, with the search for lower states (first steps chosen on PET-MAD-S v1.6.0, corrected to them), in the DFT code, 3 runs (143 atoms): 643 to 1,241 s each on 16 vCPUs (AMD EPYC 9755, Intel Xeon).", "PBEsol points that relax a cluster, with the search for lower states (first steps chosen on PET-MAD-S v1.6.0, corrected to them), in the DFT code, 2 runs (143 atoms): 288 to 866 s each on 16 vCPUs (AMD EPYC, Intel Xeon).", "rev-vdW-DF2 points that relax a cluster, with the search for lower states (first steps chosen on PET-MAD-S v1.6.0, corrected to them), in the DFT code, 2 runs (143 atoms): 220 to 676 s each on 16 vCPUs (AMD EPYC, Intel Xeon).", "r²SCAN+rVV10 single points of a cluster lifted off its slab, with the search for lower states, in the DFT code, 2 runs (3 atoms): 121 to 202 s each on 8 vCPUs (Intel Xeon)."]}